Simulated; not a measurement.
{"material": "Pm-3m CsAu(110) on I-42d AgAlS₂(101)", "family": "junctions of semiconductors and insulators", "design": {"substrate": "AgAlS2", "film": "CsAu", "fit": 1}, "method": "One abrupt interface between two stoichiometric slabs in vacuum, at 0 K, with the film strained to the substrate. Indices are on the axes of each space group's standard setting. Each crystal was relaxed beforehand in r²SCAN+rVV10 in VASP. The learned potential PET-MAD ranked its faces and endings, and with D3 chose the arrangement, and but for magnetic metals and some other magnets set the film's thinning and inner displacements and each slab's far face, which DFT holds as they are. r²SCAN+rVV10 in our DFT code (PAW, 480 eV, dipole correction) relaxed up to 6 Å on each side of the interface, and the same atoms of each slab alone, for up to three pairs of endings. The values are those of the pair with the highest work of separation less the cost of its two cuts, which is the potential's less what the bare slabs gain in DFT. Band edges are those of the unstrained bulk crystals in HSE06, plus any spin–orbit shift from r²SCAN in VASP, lined up by the atoms' potentials in each slab's middle, and followed to the interface along any field there.", "check_against_measurements": {"summary": "The valence offsets were compared with published measurements on 103 pairs, whatever face was measured, and the conduction offsets on 40, many of them derived from measured gaps. They were 0.91 and 0.93 eV off (root mean square). Half of the valence offsets were within 0.38 eV, but 19 missed by over 1 eV, and the worst by 3.9 eV. Sorted afterwards, those with a face that is said to be made neutral by a partly filled plane, or with a warning of a field, did no better than predicting no change, and those with a gap of over 6 eV were about 1.2 eV off. The work and the dipole are unchecked. About a fifth of the library was added after this comparison: most of its magnets, ordered alloys and semimetals, every crystal of over 24 atoms, and those with Pr, Nd or a noble gas.", "properties": {"valence offset": {"bar": "missed, with a mean error in a change of 0.92 eV, against a bar of 0.35 and 1.76 for predicting no change", "least_change_taken_as_resolved": "0.95 eV"}, "conduction offset": {"bar": "missed, with a mean error in a change of 0.70 eV, against a bar of 0.35 and 1.42 for predicting no change", "least_change_taken_as_resolved": "0.95 eV"}}}, "known_limit": "Our DFT code often warns that a k-mesh, which is shifted off Γ, lacks the crystal's symmetry. For 107 bulk crystals with that warning, the HSE06 gaps were within 0.1 eV of VASP's. Its effect on the slabs is untested.", "warnings": ["Nothing tests how far the two crystals would react in time, or whether this interface could be grown. Other faces, endings or oxygen contents can give very different values."], "caution": "Some of these results are doubtful; see the notes after them.", "substrate": {"formula": "AgAlS2", "space_group": "I-42d", "lattice_lengths_A": [5.707, 5.707, 10.278], "face": "(101)", "cells_in_the_ending": 1, "outer_planes_before_relaxing": "S, Al at 0.4 Å, S at 1.0 Å, Al at 1.7 Å", "on_the_relaxed_bare_face": "each element's outermost atom lies at a depth of 0.0 Å for S, 1.0 Å for Al and 2.8 Å for Ag", "hse06_gap_eV": 3.19, "r2scan_rvv10_gap_without_spin_orbit_coupling_eV": 2.51, "spin_orbit_coupling_included": true, "bare_ionisation_energy_eV": 6.98, "bare_electron_affinity_eV": 3.78}, "film": {"formula": "CsAu", "space_group": "Pm-3m", "lattice_lengths_A": [4.21, 4.21, 4.21], "face": "(110)", "cells_in_the_ending": 1, "outer_planes_before_relaxing": "CsAu, CsAu at 3.0 Å", "on_the_relaxed_bare_face": "each element's outermost atom lies at a depth of 0.0 Å for Cs and 0.2 Å for Au", "note": "The lattice lengths are the unstrained crystal's, and the bare levels the strained film's.", "hse06_gap_eV": 1.07, "r2scan_rvv10_gap_without_spin_orbit_coupling_eV": 1.21, "spin_orbit_coupling_included": true, "bare_ionisation_energy_eV": 3.41, "bare_electron_affinity_eV": 2.34}, "fit": "4 cells of CsAu(110) on 3 of AgAlS₂(101), with [1-1-2] along [1-3-1], in 100.6 Å² and 160 atoms; the film is strained by +1.7% and −1.3% in the plane and −0.4% along its normal", "values": {"valence_offset_eV": 0.33, "conduction_offset_eV": -1.79, "work_of_separation_J_per_m2": 0.8, "shortest_distance_across_A": 2.43, "interface_dipole_eV": -3.23, "alignment": "straddling (type I), with the lower conduction edge in CsAu and the higher valence edge in CsAu"}, "standard_errors": {}, "definitions": {"valence_offset_eV": "The film's valence edge less the substrate's.", "conduction_offset_eV": "The film's conduction edge less the substrate's.", "work_of_separation_J_per_m2": "The energy to part the interface into two relaxed slabs, with the film still strained.", "shortest_distance_across_A": "The shortest distance between an atom of the substrate and one of the film.", "interface_dipole_eV": "How far joining raises the film's levels against the substrate's, from where a common vacuum level puts them."}, "search": ["the learned potential PET-MAD, with D3's dispersion, relaxed 32 placings of 2 pairs of endings, and has a work of separation of 0.82 J/m² for this one", "AgAlS₂ ends, before relaxing and in one cell of its face, in S, Al at 0.4 Å, S at 1.0 Å, Al at 1.7 Å", "CsAu ends, before relaxing and in one cell of its face, in CsAu, CsAu at 3.0 Å"], "other_endings": ["in the same DFT with AgAlS₂ ending in Ag, S at 0.6 Å, Ag at 1.2 Å, S at 2.1 Å, which ranks 0.11 J/m² behind: valence offset +1.65 eV, conduction offset −0.47 eV, dipole −1.57 eV and work of separation 0.69 J/m², with a bare ionisation energy of 6.63 eV for AgAlS₂ and Au–Ag nearest across (its joined cell's furthest atom, of Ag, moved 1.68 Å; less sure, for a rearranged joined cell)"], "bonding": "shortest distance across 2.43 Å (Au–Al, the film's atom first); contacts within 1.17 times their covalent radii and 0.7 Å of both atoms' shortest: Au–Al 3.0 per nm² at 2.43–2.57 Å, Cs–S 7.0 per nm² at 3.12–3.45 Å", "structure": {"cell_A": [[8.561, 5.878, 0.0], [-8.561, 5.878, 0.0], [0.0, 0.0, 56.0]], "symbols": "Ag S Ag S Al S Al S Ag S Ag S Al S Al S Ag S Ag S Al S Al S Ag S Ag S Al S Al S Ag S Ag S Al S Al S Ag S Ag S Al S Al S Ag S Ag S Al S Al S Ag S Ag S Al S Al S Ag S Ag S Al S Al S Ag S Ag S Al S Al S Ag S Ag S Al S Al S Ag S Ag S Al S Al S Cs Au Cs Au Cs Au Cs Au Cs Au Cs Au Cs Au Cs Au Cs Au Cs Au Cs Au Cs Au Cs Au Cs Au Cs Au Cs Au Cs Au Cs Au Cs Au Cs Au Cs Au Cs Au Cs Au Cs Au Cs Au Cs Au Cs Au Cs Au Cs Au Cs Au Cs Au Cs Au", "substrate_atoms": 96, "positions_from_the_learned_potential_A": [[3.05, 7.03, 7.47], [-0.85, 8.45, 6.99], [-5.41, 3.89, 8.25], [1.3, 6.16, 8.8], [-0.08, 7.99, 9.01], [1.15, 9.76, 9.73], [0.0, 11.6, 10.39], [-1.42, 7.41, 10.77], [2.83, 9.33, 11.61], [-4.03, 5.26, 12.24], [0.0, 7.08, 12.87], [1.43, 9.01, 13.71], [0.0, 10.71, 14.12], [-1.68, 6.64, 14.74], [2.85, 8.46, 15.36], [-4.28, 4.28, 15.77], [-0.0, 6.21, 16.61], [1.68, 8.03, 17.23], [0.0, 9.85, 17.86], [-1.43, 5.91, 18.7], [2.85, 7.6, 19.11], [-4.53, 3.54, 19.73], [-5.71, 5.35, 20.35], [1.45, 7.02, 20.77], [0.06, 8.99, 21.53], [-6.88, 4.93, 22.24], [2.74, 6.65, 22.94], [-1.39, 8.68, 23.57], [-5.79, 4.48, 24.17], [1.14, 6.27, 24.85], [-0.11, 8.11, 25.37], [1.44, 9.72, 25.86], [-2.66, 7.03, 7.47], [2.0, 2.58, 6.99], [-2.56, 9.77, 8.25], [-4.41, 6.16, 8.8], [2.78, 2.11, 9.01], [4.01, 3.88, 9.73], [2.86, 5.72, 10.39], [1.43, 1.53, 10.77], [-2.87, 9.33, 11.61], [7.39, 5.26, 12.24], [-5.71, 7.08, 12.87], [4.28, 3.14, 13.71], [2.85, 4.83, 14.12], [-7.39, 6.64, 14.74], [-2.85, 8.46, 15.36], [-1.43, 10.15, 15.77], [-5.71, 6.21, 16.61], [-4.03, 8.03, 17.23], [2.85, 3.97, 17.86], [-7.13, 5.91, 18.7], [-2.85, 7.6, 19.11], [-1.68, 9.42, 19.73], [5.71, 5.35, 20.35], [-4.27, 7.04, 20.78], [2.85, 3.08, 21.6], [4.5, 4.94, 22.2], [-2.93, 6.74, 22.95], [1.41, 2.81, 23.7], [5.75, 4.5, 24.01], [-4.58, 6.28, 24.84], [2.93, 2.35, 25.3], [4.4, 3.98, 25.69], [0.2, 1.15, 7.47], [-3.7, 2.58, 6.99], [0.3, 3.89, 8.25], [7.01, 6.16, 8.8], [-2.93, 2.11, 9.01], [-1.7, 3.88, 9.73], [-2.85, 5.72, 10.39], [4.29, 7.41, 10.77], [-0.02, 3.45, 11.61], [1.68, 5.26, 12.24], [5.71, 7.08, 12.87], [-1.43, 3.14, 13.71], [-2.85, 4.83, 14.12], [4.03, 6.64, 14.74], [0.0, 2.58, 15.36], [1.43, 4.28, 15.77], [5.71, 6.21, 16.61], [-1.18, 2.15, 17.23], [-2.85, 3.97, 17.86], [4.28, 5.91, 18.7], [-0.0, 1.72, 19.11], [1.18, 3.54, 19.73], [0.0, 5.35, 20.35], [-1.45, 1.19, 20.76], [-2.92, 3.11, 21.68], [-1.21, 4.94, 22.19], [0.01, 0.87, 22.82], [4.17, 8.6, 23.74], [-0.02, 4.53, 24.05], [6.94, 6.28, 24.72], [-2.75, 2.27, 25.2], [-1.56, 4.08, 25.58], [-1.11, 2.06, 49.01], [5.31, 5.0, 48.8], [-1.11, 10.87, 45.96], [5.31, 7.94, 46.05], [-1.11, 2.06, 43.04], [5.31, 5.0, 43.04], [-1.11, 10.87, 40.08], [5.31, 7.93, 40.08], [-1.11, 2.06, 37.11], [5.31, 5.0, 37.11], [-1.11, 10.87, 34.15], [5.31, 7.93, 34.15], [-1.14, 1.94, 31.18], [5.13, 4.97, 30.74], [7.79, 5.42, 27.87], [5.35, 8.0, 27.65], [-5.39, 7.93, 49.01], [1.03, 10.87, 48.8], [-5.39, 5.0, 45.96], [1.03, 2.06, 46.05], [-5.39, 7.93, 43.04], [1.03, 10.87, 43.04], [-5.39, 5.0, 40.08], [1.03, 2.06, 40.08], [-5.39, 7.93, 37.11], [1.03, 10.87, 37.11], [-5.39, 5.0, 34.15], [1.03, 2.06, 34.15], [-5.51, 7.9, 31.34], [1.09, 10.83, 31.06], [-4.81, 5.22, 28.01], [2.07, 2.36, 27.62], [3.18, 7.93, 49.01], [1.03, 5.0, 48.8], [3.17, 5.0, 45.96], [1.03, 7.94, 46.05], [3.17, 7.93, 43.04], [1.03, 5.0, 43.04], [3.17, 5.0, 40.08], [1.03, 7.93, 40.08], [3.17, 7.93, 37.11], [1.03, 5.0, 37.11], [3.17, 5.0, 34.15], [1.03, 7.93, 34.15], [3.25, 7.96, 31.21], [1.13, 5.08, 31.3], [2.76, 5.88, 27.78], [-1.72, 8.05, 27.17], [-1.11, 7.93, 49.01], [-3.25, 5.0, 48.8], [-1.11, 5.0, 45.96], [-3.25, 7.94, 46.05], [-1.11, 7.93, 43.04], [-3.25, 5.0, 43.04], [-1.11, 5.0, 40.08], [-3.25, 7.93, 40.08], [-1.11, 7.93, 37.11], [-3.25, 5.0, 37.11], [-1.11, 5.0, 34.15], [-3.25, 7.93, 34.15], [-1.17, 8.06, 31.1], [-3.2, 4.98, 31.26], [-0.87, 4.95, 28.5], [-3.74, 8.84, 28.77]], "relaxed_positions_A": [[3.05, 7.03, 7.47], [-0.85, 8.45, 6.99], [-5.41, 3.89, 8.25], [1.3, 6.16, 8.8], [-0.08, 7.99, 9.01], [1.15, 9.76, 9.73], [0.0, 11.6, 10.39], [-1.42, 7.41, 10.77], [2.83, 9.33, 11.61], [-4.03, 5.26, 12.24], [0.0, 7.08, 12.87], [1.43, 9.01, 13.71], [0.0, 10.71, 14.12], [-1.68, 6.64, 14.74], [2.85, 8.46, 15.36], [-4.28, 4.28, 15.77], [0.0, 6.21, 16.61], [1.68, 8.03, 17.23], [0.0, 9.85, 17.86], [-1.43, 5.91, 18.7], [2.85, 7.6, 19.11], [-4.53, 3.54, 19.73], [-5.71, 5.35, 20.35], [1.45, 7.02, 20.77], [0.07, 8.99, 21.52], [-6.87, 4.92, 22.25], [2.73, 6.63, 22.95], [-1.38, 8.68, 23.58], [-5.79, 4.48, 24.18], [1.13, 6.26, 24.88], [-0.09, 8.11, 25.38], [1.45, 9.71, 25.87], [-2.66, 7.03, 7.47], [2.0, 2.58, 6.99], [-2.56, 9.77, 8.25], [-4.41, 6.16, 8.8], [2.78, 2.11, 9.01], [4.01, 3.88, 9.73], [2.86, 5.72, 10.39], [1.43, 1.53, 10.77], [-2.87, 9.33, 11.61], [7.39, 5.26, 12.24], [-5.71, 7.08, 12.87], [4.28, 3.14, 13.71], [2.85, 4.83, 14.12], [-7.39, 6.64, 14.74], [-2.85, 8.46, 15.36], [-1.43, 10.15, 15.77], [-5.71, 6.21, 16.61], [-4.03, 8.03, 17.23], [2.85, 3.97, 17.86], [-7.13, 5.91, 18.7], [-2.85, 7.6, 19.11], [-1.68, 9.42, 19.73], [5.71, 5.35, 20.35], [-4.26, 7.03, 20.78], [2.85, 3.09, 21.6], [4.51, 4.94, 22.2], [-2.92, 6.74, 22.98], [1.4, 2.81, 23.7], [5.76, 4.49, 24.02], [-4.58, 6.28, 24.86], [2.93, 2.35, 25.27], [4.4, 3.97, 25.71], [0.2, 1.15, 7.47], [-3.7, 2.58, 6.99], [0.3, 3.89, 8.25], [7.01, 6.16, 8.8], [-2.93, 2.11, 9.01], [-1.7, 3.88, 9.73], [-2.85, 5.72, 10.39], [4.29, 7.41, 10.77], [-0.02, 3.45, 11.61], [1.68, 5.26, 12.24], [5.71, 7.08, 12.87], [-1.43, 3.14, 13.71], [-2.85, 4.83, 14.12], [4.03, 6.64, 14.74], [0.0, 2.58, 15.36], [1.43, 4.28, 15.77], [5.71, 6.21, 16.61], [-1.18, 2.15, 17.23], [-2.85, 3.97, 17.86], [4.28, 5.91, 18.7], [0.0, 1.72, 19.11], [1.18, 3.54, 19.73], [0.0, 5.35, 20.35], [-1.45, 1.19, 20.76], [-2.92, 3.11, 21.68], [-1.21, 4.94, 22.19], [0.0, 0.86, 22.82], [4.16, 8.6, 23.73], [-0.02, 4.53, 24.06], [6.94, 6.28, 24.74], [-2.75, 2.28, 25.16], [-1.59, 4.09, 25.57], [-1.09, 2.07, 48.97], [5.32, 5.01, 48.77], [-1.1, 10.89, 45.92], [5.32, 7.95, 46.01], [-1.1, 2.07, 43.01], [5.32, 5.01, 43.01], [-1.1, 10.89, 40.04], [5.32, 7.95, 40.04], [-1.1, 2.07, 37.08], [5.32, 5.01, 37.08], [-1.1, 10.89, 34.11], [5.32, 7.95, 34.11], [-1.13, 1.95, 31.15], [5.14, 4.97, 30.75], [7.72, 5.36, 27.88], [5.38, 8.0, 27.69], [-5.37, 7.95, 48.97], [1.04, 10.89, 48.77], [-5.38, 5.01, 45.92], [1.04, 2.07, 46.01], [-5.38, 7.95, 43.01], [1.04, 10.89, 43.01], [-5.38, 5.01, 40.04], [1.04, 2.07, 40.04], [-5.38, 7.95, 37.08], [1.04, 10.89, 37.08], [-5.38, 5.01, 34.11], [1.04, 2.07, 34.11], [-5.49, 7.9, 31.33], [1.11, 10.85, 31.09], [-4.81, 5.24, 28.02], [2.1, 2.38, 27.64], [3.19, 7.95, 48.97], [1.04, 5.01, 48.77], [3.18, 5.01, 45.92], [1.04, 7.95, 46.01], [3.18, 7.95, 43.01], [1.04, 5.01, 43.01], [3.18, 5.01, 40.04], [1.04, 7.95, 40.04], [3.18, 7.95, 37.08], [1.04, 5.01, 37.08], [3.18, 5.01, 34.11], [1.04, 7.95, 34.11], [3.24, 7.98, 31.18], [1.14, 5.06, 31.27], [2.77, 5.89, 27.78], [-1.71, 8.0, 27.19], [-1.09, 7.95, 48.97], [-3.24, 5.01, 48.77], [-1.1, 5.01, 45.92], [-3.24, 7.95, 46.01], [-1.1, 7.95, 43.01], [-3.24, 5.01, 43.01], [-1.1, 5.01, 40.04], [-3.24, 7.95, 40.04], [-1.1, 7.95, 37.08], [-3.24, 5.01, 37.08], [-1.1, 5.01, 34.11], [-3.24, 7.95, 34.11], [-1.17, 8.06, 31.07], [-3.18, 4.96, 31.26], [-0.86, 4.94, 28.48], [-3.75, 8.82, 28.75]], "largest_force_eV_per_A": 0.035}, "notes_on_the_results": {"warnings": ["The joined cell has rearranged, moving an atom of Au in CsAu by 2.9 Å, and another search could end elsewhere."]}, "run_times": ["structure search with the learned potential PET-MAD and D3 (160 atoms): 339 s on 16 vCPUs (AMD EPYC).", "r²SCAN+rVV10 potentials and edges of a bulk crystal in our DFT code, 2 runs (2 to 8 atoms): 4 to 5 s each on 16 vCPUs (AMD EPYC).", "HSE06 band edges of a bulk crystal in our DFT code, 2 runs (2 to 8 atoms): 5 to 9 s each on 16 vCPUs (AMD EPYC).", "r²SCAN+rVV10 relaxation of a slab in our DFT code, 5 runs (64 to 160 atoms): 66 to 1,115 s each on 16 vCPUs (AMD EPYC, Intel Xeon).", "r²SCAN+rVV10 single point of a slab in our DFT code, 5 runs (64 to 160 atoms): 37 to 218 s each on 16 vCPUs (Intel Xeon)."]}